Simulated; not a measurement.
{"series": "Reactions of SiH3N(CH3)2 in the gas: abstraction at Si–H", "what_changes": "the other molecule", "about": "These values are gathered from the members' own records, and the series may have further members that aren't given here. A pair of members is compared in the methods that have both. The methods disagree on it if two put it in opposite orders, each by more than any stated margin, and it's otherwise too close to tell if one is within that margin. Signs are counted likewise. A percentage is null where the mean size is within the margin. Agreement between methods doesn't show that they're right.", "quantities": [{"quantity": "the reaction's enthalpy at 298 K, in kJ/mol", "methods_and_checks": ["Single points in def2-TZVPD in PySCF, on ωB97X-D3(BJ) structures (or in a few cases ωB97X-V's) that the learned potential OrbMol-v2 proposed, with harmonic thermal terms. Each is one reaction of free molecules in the gas, which was listed by rule, and the pair may react faster in another way. Against measurements on small molecules, ωB97M-V missed three of our five marks. Its reaction enthalpies are off by 7 kJ/mol on average (8%) in 27 cases with no transition metal, which passed, and by 20 (24%) in 14 with one, which missed. Its 16 rates of abstraction are off threefold on average, which passed. Its 12 other rates are off twentyfold, and their changes between like cases by 106%, which missed. The worst are its only two of transition metals: Ti(NMe2)4 with NH3 is ten million times too slow, for no known reason, and Fe(CO)4 with H2, which changes spin, 20,000 times too fast. Its 20 activation energies are off by 7 kJ/mol (42%), which missed. In that order CCSD(T), which lacks that Ti case, is off by 6%, 16%, elevenfold, eightfold and 21%. Four more cases have no calculated rate. Nearly all the rates are of silanes and germanes, and none is of Mo, W, Ru, Rh or Ir, nor of an exchange between centres, a silylation, an addition to an oxo or a transfer of O."], "members": [{"member": "SiH3N(CH3)2 + Br → SiH2N(CH3)2 + HBr", "ωB97M-V": 16.6, "PW6B95-D3(BJ)": 2.6, "PBE0-D3(BJ)": -5.4, "r²SCAN-D4": -12.3}, {"member": "SiH3N(CH3)2 + CF3 → SiH2N(CH3)2 + CHF3", "ωB97M-V": -70.3, "PW6B95-D3(BJ)": -71.4, "PBE0-D3(BJ)": -73.0, "r²SCAN-D4": -67.8}, {"member": "SiH3N(CH3)2 + CH3 → SiH2N(CH3)2 + CH4", "ωB97M-V": -63.9, "PW6B95-D3(BJ)": -75.0, "PBE0-D3(BJ)": -74.1, "r²SCAN-D4": -67.2}, {"member": "SiH3N(CH3)2 + Cl → SiH2N(CH3)2 + HCl", "ωB97M-V": -56.4, "PW6B95-D3(BJ)": -64.5, "PBE0-D3(BJ)": -70.7, "r²SCAN-D4": -75.4}, {"member": "SiH3N(CH3)2 + F → SiH2N(CH3)2 + HF", "ωB97M-V": -185.8, "PW6B95-D3(BJ)": -194.3, "PBE0-D3(BJ)": -196.7, "r²SCAN-D4": -202.6}, {"member": "SiH3N(CH3)2 + H → SiH2N(CH3)2 + H2", "ωB97M-V": -56.3, "PW6B95-D3(BJ)": -66.8, "PBE0-D3(BJ)": -63.0, "r²SCAN-D4": -76.1}, {"member": "SiH3N(CH3)2 + NH2 → SiH2N(CH3)2 + NH3", "ωB97M-V": -72.3, "PW6B95-D3(BJ)": -80.1, "PBE0-D3(BJ)": -82.6, "r²SCAN-D4": -77.4}, {"member": "SiH3N(CH3)2 + O → SiH2N(CH3)2 + OH (O as a triplet)", "ωB97M-V": -55.0, "PW6B95-D3(BJ)": -61.8, "PBE0-D3(BJ)": -70.6, "r²SCAN-D4": -82.2}, {"member": "SiH3N(CH3)2 + OH → SiH2N(CH3)2 + H2O", "note": "Its own record has doubts.", "ωB97M-V": -114.8, "PW6B95-D3(BJ)": -122.2, "PBE0-D3(BJ)": -125.9, "r²SCAN-D4": -125.7}], "agreement": {"margin": 4.0, "all methods": {"on_each_member's_sign": {"agree": 8, "disagree": 1}, "on_each_pair's_order": {"agree": 22, "disagree": 8, "too_close_to_tell": 6}}, "PW6B95-D3(BJ) against ωB97M-V": {"on_each_member's_sign": {"agree": 8, "disagree": 0, "too_close_to_tell": 1}, "on_each_pair's_order": {"agree": 31, "disagree": 0, "too_close_to_tell": 5}, "mean_difference": -8.37, "mean_absolute_difference_as_percent_of_the_mean_size": 10.9, "mean_absolute_difference_in_changes_between_members_as_percent_of_their_mean_size": 6.9}, "PBE0-D3(BJ) against ωB97M-V": {"on_each_member's_sign": {"agree": 8, "disagree": 1}, "on_each_pair's_order": {"agree": 27, "disagree": 0, "too_close_to_tell": 9}, "mean_difference": -11.5, "mean_absolute_difference_as_percent_of_the_mean_size": 15.0, "mean_absolute_difference_in_changes_between_members_as_percent_of_their_mean_size": 10.9}, "r²SCAN-D4 against ωB97M-V": {"on_each_member's_sign": {"agree": 8, "disagree": 1}, "on_each_pair's_order": {"agree": 22, "disagree": 7, "too_close_to_tell": 7}, "mean_difference": -14.3, "mean_absolute_difference_as_percent_of_the_mean_size": 19.3, "mean_absolute_difference_in_changes_between_members_as_percent_of_their_mean_size": 22.7}}}, {"quantity": "the enthalpy of the fastest path's highest saddle over the free reactants at 298 K, in kJ/mol", "methods_and_checks": ["Single points in def2-TZVPD in PySCF, on ωB97X-D3(BJ) structures (or in a few cases ωB97X-V's) that the learned potential OrbMol-v2 proposed, with harmonic thermal terms. Each is one reaction of free molecules in the gas, which was listed by rule, and the pair may react faster in another way. Against measurements on small molecules, ωB97M-V missed three of our five marks. Its reaction enthalpies are off by 7 kJ/mol on average (8%) in 27 cases with no transition metal, which passed, and by 20 (24%) in 14 with one, which missed. Its 16 rates of abstraction are off threefold on average, which passed. Its 12 other rates are off twentyfold, and their changes between like cases by 106%, which missed. The worst are its only two of transition metals: Ti(NMe2)4 with NH3 is ten million times too slow, for no known reason, and Fe(CO)4 with H2, which changes spin, 20,000 times too fast. Its 20 activation energies are off by 7 kJ/mol (42%), which missed. In that order CCSD(T), which lacks that Ti case, is off by 6%, 16%, elevenfold, eightfold and 21%. Four more cases have no calculated rate. Nearly all the rates are of silanes and germanes, and none is of Mo, W, Ru, Rh or Ir, nor of an exchange between centres, a silylation, an addition to an oxo or a transfer of O."], "members": [{"member": "SiH3N(CH3)2 + CF3 → SiH2N(CH3)2 + CHF3", "ωB97M-V": 10.6, "PW6B95-D3(BJ)": 4.3, "PBE0-D3(BJ)": -0.5, "r²SCAN-D4": -2.6}, {"member": "SiH3N(CH3)2 + CH3 → SiH2N(CH3)2 + CH4", "ωB97M-V": 31.5, "PW6B95-D3(BJ)": 19.0, "PBE0-D3(BJ)": 14.3, "r²SCAN-D4": 17.4}, {"member": "SiH3N(CH3)2 + H → SiH2N(CH3)2 + H2", "ωB97M-V": 9.3, "PW6B95-D3(BJ)": -0.7, "PBE0-D3(BJ)": -4.7, "r²SCAN-D4": -17.6}, {"member": "SiH3N(CH3)2 + NH2 → SiH2N(CH3)2 + NH3", "ωB97M-V": 13.6, "PW6B95-D3(BJ)": 1.8, "PBE0-D3(BJ)": -4.0, "r²SCAN-D4": -7.3}, {"member": "SiH3N(CH3)2 + OH → SiH2N(CH3)2 + H2O", "note": "Its own record has doubts.", "ωB97M-V": -7.9, "PW6B95-D3(BJ)": -15.2, "PBE0-D3(BJ)": -17.0, "r²SCAN-D4": -24.3}], "agreement": {"margin": 4.0, "all methods": {"on_each_member's_sign": {"agree": 2, "disagree": 2, "too_close_to_tell": 1}, "on_each_pair's_order": {"agree": 7, "disagree": 0, "too_close_to_tell": 3}}, "PW6B95-D3(BJ) against ωB97M-V": {"on_each_member's_sign": {"agree": 3, "disagree": 0, "too_close_to_tell": 2}, "on_each_pair's_order": {"agree": 7, "disagree": 0, "too_close_to_tell": 3}, "mean_difference": -9.58, "mean_absolute_difference_as_percent_of_the_mean_size": 65.7, "mean_absolute_difference_in_changes_between_members_as_percent_of_their_mean_size": 20.3}, "PBE0-D3(BJ) against ωB97M-V": {"on_each_member's_sign": {"agree": 2, "disagree": 1, "too_close_to_tell": 2}, "on_each_pair's_order": {"agree": 7, "disagree": 0, "too_close_to_tell": 3}, "mean_difference": -13.8, "mean_absolute_difference_as_percent_of_the_mean_size": 94.7, "mean_absolute_difference_in_changes_between_members_as_percent_of_their_mean_size": 27.8}, "r²SCAN-D4 against ωB97M-V": {"on_each_member's_sign": {"agree": 2, "disagree": 2, "too_close_to_tell": 1}, "on_each_pair's_order": {"agree": 8, "disagree": 0, "too_close_to_tell": 2}, "mean_difference": -18.3, "mean_absolute_difference_as_percent_of_the_mean_size": 125.5, "mean_absolute_difference_in_changes_between_members_as_percent_of_their_mean_size": 41.2}}}]}